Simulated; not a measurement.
{"formula": "GdCuTeS", "space_group": "P2_1/c", "property": "magnetic ground state among collinear orders", "method": {"name": "r²SCAN", "program": "dft", "known_error": "On compounds whose moments are Gd's in our tests, it told rightly whether a magnet has a net moment or is an antiferromagnet in 74 of 88, and gave a net moment to 14 of the 68 antiferromagnets. Its competing phases and elements may have used any of our builds. Put on one zero, their energies agreed within 0.13 meV per atom in nine of ten, but about one magnetic run in fifty ended in another state."}, "notes": ["The moments are spins alone, and a site's is that within a sphere whose radius is about 0.4 of its atom's shortest bond.", "The values with spin–orbit coupling rest on a further run, with no atom moved and the spins started along c. All the others leave it out.", "With spin–orbit coupling a gap in r²SCAN is usually too narrow, so it needn't be nearer the real one than the gap without."], "caution": "Some of these results are doubtful; see the notes after them.", "values": {"magnetic_order": "antiferromagnetic", "kind_of_order_is_decided_in_this_method": true, "net_moment_μB_per_formula_unit": 0.0, "site_moments_μB": {"Gd": [6.98, -6.98]}, "with_spin_orbit": {"sizes_of_spin_moments_μB": {"Gd": 6.96}}, "without_it_on_the_same_k_points": {"sizes_of_spin_moments_μB": {"Gd": 6.98}}, "list_of_orders": [{"order": "the ground state's order (spins opposed in all of the Gd–Gd pairs at 3.91 Å, none at 4.15 Å, none at 5.52 Å, all at 5.54 Å, all at 5.94 Å, none at 6.31 Å and all at 6.34 Å)", "energy_meV_per_magnetic_atom": -2.7}, {"order": "spins opposed in all of the Gd–Gd pairs at 3.91 Å, all at 4.15 Å, none at 5.52 Å, none at 5.54 Å, none at 5.94 Å, none at 6.31 Å and all at 6.34 Å", "energy_meV_per_magnetic_atom": -2.2}, {"order": "spins opposed in all of the Gd–Gd pairs at 3.91 Å, none at 4.15 Å, all at 5.52 Å, all at 5.54 Å, none at 5.94 Å, all at 6.31 Å and none at 6.34 Å", "energy_meV_per_magnetic_atom": -2.1}, {"order": "spins opposed in none of the Gd–Gd pairs at 3.91 Å, all at 4.15 Å, none at 5.52 Å, all at 5.54 Å, all at 5.94 Å, none at 6.31 Å and none at 6.34 Å", "energy_meV_per_magnetic_atom": -2.0}, {"order": "parallel spins", "energy_meV_per_magnetic_atom": 0}]}, "structure": {"cell": {"a": 6.341, "b": 7.507, "c": 7.417, "beta": 93.5}, "sites": [["Gd", "4e", 0.1392, 0.0243, 0.2733], ["Cu", "4e", 0.4243, 0.6536, 0.461], ["Te", "4e", 0.3785, 0.1105, 0.7218], ["S", "4e", 0.0817, 0.7298, 0.4998]], "relaxed_in": "r²SCAN", "starting_structure": "a guess, made by putting other elements into another crystal's structure, and relaxing or resizing it with learned potentials"}, "ground_state": {"method": "r²SCAN", "program": "dft", "energy_above_hull_meV_per_atom": 8}, "notes_on_the_results": {"notes": ["By their coarse meshes of k-points, the list's energies can be several meV off.", "Spins are opposed in all of the Gd–Gd pairs at 3.91 Å and in none at 4.15 Å. The spins form (102) layers 1.2 to 2.0 Å apart, two up and two down. The pairs that Te or S bridges at over 140° are Gd–S–Gd at 5.54 Å (163°), all opposed; and Gd–Te–Gd at 6.34 Å (145°), all opposed.", "This is the lowest state found from 13 collinear starts. The list's distances and energies, per Gd, are from rougher runs with fewer k-points, on the structure relaxed from parallel spins. With the full k-points, and relaxed only where that promised a gain, this state lies 2.6 meV per Gd below parallel spins. Relaxing this order promised next to no gain, so its structure is the one to which the parallel start relaxed. The list leaves out further states, from −2.0 up.", "The ground state's band edges weren't searched for again with spin–orbit coupling, so its gap with that may be too wide.", "Without spin–orbit coupling, a narrow gap in r²SCAN of a compound of Sb, Te, Hg or Tl can be too wide as well as too narrow."]}}